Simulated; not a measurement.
{"material": "I-42d CuGaSe₂(101) on Fm-3m GeTe(110)", "family": "junctions of semiconductors and insulators", "design": {"substrate": "GeTe Fm-3m", "film": "CuGaSe2", "fit": 1}, "method": "One abrupt interface between two stoichiometric slabs in vacuum, at 0 K, with the film strained to the substrate. Indices are on the axes of each space group's standard setting. Each crystal was relaxed beforehand in r²SCAN+rVV10 in VASP. The learned potential PET-MAD ranked its faces and endings, and with D3 chose the arrangement, and but for magnetic metals and some other magnets set the film's thinning and inner displacements and each slab's far face, which DFT holds as they are. r²SCAN+rVV10 in our DFT code (PAW, 480 eV, dipole correction) relaxed up to 6 Å on each side of the interface, and the same atoms of each slab alone, for up to three pairs of endings. The values are those of the pair with the highest work of separation less the cost of its two cuts, which is the potential's less what the bare slabs gain in DFT. Band edges are those of the unstrained bulk crystals in HSE06, plus any spin–orbit shift from r²SCAN in VASP, lined up by the atoms' potentials in each slab's middle, and followed to the interface along any field there.", "check_against_measurements": {"summary": "The valence offsets were compared with published measurements on 103 pairs, whatever face was measured, and the conduction offsets on 40, many of them derived from measured gaps. They were 0.91 and 0.93 eV off (root mean square). Half of the valence offsets were within 0.38 eV, but 19 missed by over 1 eV, and the worst by 3.9 eV. Sorted afterwards, those with a face that is said to be made neutral by a partly filled plane, or with a warning of a field, did no better than predicting no change, and those with a gap of over 6 eV were about 1.2 eV off. The work and the dipole are unchecked. About a fifth of the library was added after this comparison: most of its magnets, ordered alloys and semimetals, every crystal of over 24 atoms, and those with Pr, Nd or a noble gas.", "properties": {"valence offset": {"bar": "missed, with a mean error in a change of 0.92 eV, against a bar of 0.35 and 1.76 for predicting no change", "least_change_taken_as_resolved": "0.95 eV"}, "conduction offset": {"bar": "missed, with a mean error in a change of 0.70 eV, against a bar of 0.35 and 1.42 for predicting no change", "least_change_taken_as_resolved": "0.95 eV"}}}, "known_limit": "Our DFT code often warns that a k-mesh, which is shifted off Γ, lacks the crystal's symmetry. For 107 bulk crystals with that warning, the HSE06 gaps were within 0.1 eV of VASP's. Its effect on the slabs is untested.", "warnings": ["Spin–orbit coupling may close or invert GeTe's gap, which these edges don't allow for, so they may be out by a few tenths of an eV.", "Nothing tests how far the two crystals would react in time, or whether this interface could be grown. Other faces, endings or oxygen contents can give very different values."], "substrate": {"formula": "GeTe", "space_group": "Fm-3m", "lattice_lengths_A": [5.945, 5.945, 5.945], "face": "(110)", "cells_in_the_ending": 1, "outer_planes_before_relaxing": "GeTe, GeTe at 2.1 Å", "on_the_relaxed_bare_face": "each element's outermost atom lies at a depth of 0.0 Å for Te and 0.3 Å for Ge", "hse06_gap_eV": 0.28, "r2scan_rvv10_gap_without_spin_orbit_coupling_eV": 0.12, "spin_orbit_coupling_included": true, "bare_ionisation_energy_eV": 4.57, "bare_electron_affinity_eV": 4.29}, "film": {"formula": "CuGaSe2", "space_group": "I-42d", "lattice_lengths_A": [5.594, 5.594, 11.04], "face": "(101)", "cells_in_the_ending": 1, "outer_planes_before_relaxing": "Cu, Se at 0.6 Å, Cu at 1.2 Å, Se at 1.9 Å", "on_the_relaxed_bare_face": "each element's outermost atom lies at a depth of 0.0 Å for Se, 0.7 Å for Cu and 2.1 Å for Ga", "note": "The lattice lengths are the unstrained crystal's, and the bare levels the strained film's.", "hse06_gap_eV": 1.36, "r2scan_rvv10_gap_without_spin_orbit_coupling_eV": 0.59, "spin_orbit_coupling_included": true, "bare_ionisation_energy_eV": 5.52, "bare_electron_affinity_eV": 4.16}, "fit": "3 cells of CuGaSe₂(101) on 4 of GeTe(110), with [13-1] along [1-1-1], in 100.0 Å² and 208 atoms; the film is strained by +0.2% and −3.9% in the plane and +1.6% along its normal", "values": {"valence_offset_eV": -0.97, "conduction_offset_eV": 0.11, "work_of_separation_J_per_m2": 0.57, "shortest_distance_across_A": 2.4, "interface_dipole_eV": -0.02, "alignment": "between types I and II, as the two conduction edges are nearly level"}, "standard_errors": {}, "definitions": {"valence_offset_eV": "The film's valence edge less the substrate's.", "conduction_offset_eV": "The film's conduction edge less the substrate's.", "work_of_separation_J_per_m2": "The energy to part the interface into two relaxed slabs, with the film still strained.", "shortest_distance_across_A": "The shortest distance between an atom of the substrate and one of the film.", "interface_dipole_eV": "How far joining raises the film's levels against the substrate's, from where a common vacuum level puts them."}, "search": ["the learned potential PET-MAD, with D3's dispersion, relaxed 32 placings of 2 pairs of endings, and has a work of separation of 0.61 J/m² for this one", "GeTe ends, before relaxing and in one cell of its face, in GeTe, GeTe at 2.1 Å", "CuGaSe₂ ends, before relaxing and in one cell of its face, in Cu, Se at 0.6 Å, Cu at 1.2 Å, Se at 1.9 Å"], "other_endings": ["in the same DFT with CuGaSe₂ ending in Se, Ga at 0.6 Å, Se at 1.3 Å, Ga at 1.9 Å, which ranks 0.11 J/m² behind: valence offset −0.59 eV, conduction offset +0.49 eV, dipole +0.44 eV and work of separation 0.45 J/m², with a bare ionisation energy of 5.60 eV for CuGaSe₂ and Se–Ge nearest across (its joined cell's furthest atom, of Te, moved 0.77 Å)"], "bonding": "shortest distance across 2.40 Å (Cu–Ge, the film's atom first); contacts within 1.17 times their covalent radii and 0.7 Å of both atoms' shortest: Cu–Ge 4.0 per nm² at 2.40–2.53 Å, Cu–Te 4.0 per nm² at 2.55–2.68 Å, Se–Ge 3.0 per nm² at 2.59–2.79 Å", "structure": {"cell_A": [[8.407, 5.945, 0.0], [-8.407, 5.945, 0.0], [0.0, 0.0, 60.48]], "symbols": "Ge Te Ge Te Ge Te Ge Te Ge Te Ge Te Ge Te Ge Te Ge Te Ge Te Ge Te Ge Te Ge Te Ge Te Ge Te Ge Te Ge Te Ge Te Ge Te Ge Te Ge Te Ge Te Ge Te Ge Te Ge Te Ge Te Ge Te Ge Te Ge Te Ge Te Ge Te Ge Te Ge Te Ge Te Ge Te Ge Te Ge Te Ge Te Ge Te Ge Te Ge Te Ge Te Ge Te Ge Te Se Ga Se Ga Se Cu Se Cu Se Ga Se Ga Se Cu Se Cu Se Ga Se Ga Se Cu Se Cu Se Ga Se Ga Se Cu Se Cu Se Ga Se Ga Se Cu Se Cu Se Ga Se Ga Se Cu Se Cu Se Ga Se Ga Se Cu Se Cu Se Ga Se Ga Se Cu Se Cu Se Ga Se Ga Se Cu Se Cu Se Ga Se Ga Se Cu Se Cu Se Ga Se Ga Se Cu Se Cu Se Ga Se Ga Se Cu Se Cu Se Ga Se Ga Se Cu Se Cu Se Ga Se Ga Se Cu Se Cu Se Ga Se Ga Se Cu Se Cu", "substrate_atoms": 88, "positions_from_the_learned_potential_A": [[-4.2, 6.12, 6.9], [-4.2, 8.83, 6.6], [-2.1, 8.98, 8.49], [-2.1, 5.88, 8.73], [-4.2, 6.14, 11.02], [-4.2, 8.86, 10.93], [-2.1, 8.92, 12.97], [-2.1, 5.94, 12.97], [-4.2, 5.94, 15.07], [-4.2, 8.92, 15.07], [-2.1, 8.92, 17.17], [-2.1, 5.94, 17.17], [-4.2, 5.94, 19.27], [-4.2, 8.92, 19.27], [-2.1, 8.92, 21.38], [-2.1, 5.94, 21.38], [-4.33, 5.81, 23.4], [4.22, 3.01, 23.47], [-2.12, 8.93, 25.98], [-2.11, 6.02, 25.61], [-4.39, 5.67, 27.4], [-3.95, 8.91, 28.17], [0.0, 0.17, 6.9], [0.0, 2.89, 6.6], [2.11, 3.04, 8.49], [-6.3, 5.88, 8.73], [0.0, 0.19, 11.02], [-0.0, 2.92, 10.93], [2.1, 2.97, 12.97], [-6.31, 5.94, 12.97], [0.0, 0.0, 15.07], [0.0, 2.97, 15.07], [2.1, 2.97, 17.17], [-6.31, 5.94, 17.17], [0.0, 0.0, 19.27], [0.0, 2.97, 19.27], [2.1, 2.97, 21.38], [-6.31, 5.94, 21.38], [-0.15, 11.72, 23.55], [0.07, 3.01, 23.48], [1.95, 2.79, 25.62], [-6.38, 5.93, 25.4], [-7.59, 5.73, 28.17], [-0.16, 2.92, 27.78], [0.0, 6.12, 6.9], [0.0, 8.83, 6.6], [2.11, 8.98, 8.49], [2.1, 5.88, 8.73], [0.0, 6.14, 11.02], [-0.0, 8.86, 10.93], [2.1, 8.92, 12.97], [2.1, 5.94, 12.97], [-0.0, 5.94, 15.07], [0.0, 8.92, 15.07], [2.1, 8.92, 17.17], [2.1, 5.94, 17.17], [-0.0, 5.94, 19.27], [0.0, 8.92, 19.27], [2.1, 8.92, 21.38], [2.1, 5.94, 21.38], [-0.06, 5.82, 23.39], [-0.02, 8.96, 23.4], [2.09, 8.69, 25.62], [2.08, 5.89, 25.87], [-0.18, 5.62, 27.52], [0.25, 9.06, 27.63], [4.21, 6.12, 6.9], [4.21, 8.83, 6.6], [-2.1, 3.04, 8.49], [6.31, 5.88, 8.73], [4.21, 6.14, 11.02], [4.2, 8.86, 10.93], [-2.1, 2.97, 12.97], [6.31, 5.94, 12.97], [4.2, 5.94, 15.07], [4.2, 8.92, 15.07], [-2.1, 2.97, 17.17], [6.31, 5.94, 17.17], [4.2, 5.94, 19.27], [4.2, 8.92, 19.27], [-2.1, 2.97, 21.38], [6.31, 5.94, 21.38], [4.37, 5.77, 23.56], [-4.16, 3.03, 23.37], [-2.2, 2.84, 25.66], [6.32, 5.99, 25.6], [3.85, 5.57, 28.09], [4.16, 8.89, 27.5], [-3.85, 8.53, 53.88], [-2.05, 4.3, 52.7], [-0.9, 6.33, 52.85], [-2.42, 8.0, 52.07], [-3.91, 3.96, 51.29], [-5.38, 5.81, 50.81], [-3.81, 7.52, 50.12], [3.18, 3.39, 49.5], [-1.0, 5.19, 48.86], [-2.43, 7.02, 48.23], [1.82, 2.86, 47.58], [-5.23, 4.66, 46.94], [-3.79, 6.47, 46.31], [3.15, 2.29, 45.68], [-1.01, 4.08, 45.05], [-2.46, 5.87, 44.41], [1.81, 1.69, 43.79], [-2.43, 9.44, 43.16], [-3.78, 5.29, 42.51], [-5.23, 7.09, 41.87], [-3.79, 8.89, 41.24], [-2.45, 4.72, 40.61], [-1.01, 6.51, 39.98], [-2.46, 8.3, 39.34], [-3.79, 4.12, 38.72], [-5.23, 5.93, 38.09], [-3.78, 7.72, 37.44], [3.18, 3.58, 36.8], [-0.99, 5.38, 36.17], [-2.45, 7.15, 35.54], [1.79, 3.0, 34.91], [-5.29, 4.77, 34.25], [-3.8, 6.56, 33.69], [3.19, 2.42, 33.0], [-0.86, 4.22, 32.27], [-2.34, 6.11, 31.84], [1.84, 1.83, 31.05], [0.47, 3.66, 30.26], [-3.34, 5.33, 29.87], [-5.59, 6.18, 29.48], [1.76, 8.53, 53.88], [3.56, 4.3, 52.7], [4.7, 6.33, 52.85], [3.19, 8.0, 52.07], [1.7, 3.96, 51.29], [0.23, 5.81, 50.81], [1.8, 7.52, 50.12], [0.37, 9.33, 49.5], [4.6, 5.19, 48.86], [3.18, 7.02, 48.23], [-0.98, 8.81, 47.58], [0.38, 4.66, 46.94], [1.81, 6.47, 46.31], [0.35, 8.24, 45.68], [4.59, 4.08, 45.05], [3.14, 5.87, 44.41], [-0.99, 7.64, 43.79], [3.18, 9.44, 43.16], [1.82, 5.29, 42.51], [0.38, 7.09, 41.87], [1.81, 8.89, 41.24], [3.15, 4.72, 40.61], [4.59, 6.51, 39.98], [3.14, 8.3, 39.34], [1.81, 4.12, 38.72], [0.38, 5.93, 38.09], [1.82, 7.72, 37.44], [0.38, 9.52, 36.8], [4.62, 5.38, 36.17], [3.15, 7.15, 35.54], [-1.01, 8.94, 34.91], [0.31, 4.75, 34.27], [1.75, 6.58, 33.72], [0.37, 8.41, 33.0], [4.63, 4.22, 32.32], [3.17, 6.07, 31.86], [-1.03, 7.97, 31.1], [-2.57, 9.7, 30.24], [1.96, 5.54, 29.87], [0.33, 7.15, 29.33], [-1.05, 2.59, 53.88], [0.75, 10.24, 52.7], [-6.51, 6.33, 52.85], [0.39, 2.05, 52.07], [-1.11, 9.91, 51.29], [5.83, 5.81, 50.81], [-1.01, 1.57, 50.12], [-2.43, 3.39, 49.5], [-6.61, 5.19, 48.86], [0.38, 1.07, 48.23], [-3.78, 2.86, 47.58], [5.98, 4.66, 46.94], [7.42, 6.47, 46.31], [-2.45, 2.29, 45.68], [1.79, 10.03, 45.05], [-8.07, 5.87, 44.41], [4.62, 7.64, 43.79], [0.38, 3.5, 43.16], [7.43, 5.29, 42.51], [5.98, 7.09, 41.87], [-0.99, 2.95, 41.24], [0.35, 10.67, 40.61], [-6.62, 6.51, 39.98], [0.34, 2.35, 39.34], [-0.99, 10.07, 38.72], [5.98, 5.93, 38.09], [-0.98, 1.78, 37.44], [-2.43, 3.58, 36.8], [-6.59, 5.38, 36.17], [0.35, 1.21, 35.54], [-3.81, 3.0, 34.91], [5.91, 4.75, 34.26], [7.34, 6.6, 33.72], [-2.38, 2.52, 33.03], [1.67, 10.31, 32.38], [0.17, 0.22, 31.73], [4.49, 7.95, 31.24], [-5.04, 4.08, 30.85], [7.2, 5.71, 29.81], [5.38, 7.14, 29.15]], "relaxed_positions_A": [[-4.2, 6.12, 6.9], [-4.2, 8.83, 6.6], [-2.1, 8.98, 8.49], [-2.1, 5.88, 8.73], [-4.2, 6.14, 11.02], [-4.2, 8.86, 10.93], [-2.1, 8.92, 12.97], [-2.1, 5.94, 12.97], [-4.2, 5.94, 15.07], [-4.2, 8.92, 15.07], [-2.1, 8.92, 17.17], [-2.1, 5.94, 17.17], [-4.2, 5.94, 19.27], [-4.2, 8.92, 19.27], [-2.1, 8.92, 21.38], [-2.1, 5.94, 21.38], [-4.28, 5.78, 23.36], [4.2, 2.99, 23.55], [-2.16, 8.97, 25.97], [-2.13, 6.0, 25.6], [-4.36, 5.72, 27.29], [-3.94, 8.91, 28.16], [0.0, 0.17, 6.9], [0.0, 2.89, 6.6], [2.11, 3.04, 8.49], [-6.3, 5.88, 8.73], [0.0, 0.19, 11.02], [-0.0, 2.92, 10.93], [2.1, 2.97, 12.97], [-6.31, 5.94, 12.97], [0.0, 0.0, 15.07], [0.0, 2.97, 15.07], [2.1, 2.97, 17.17], [-6.31, 5.94, 17.17], [0.0, 0.0, 19.27], [0.0, 2.97, 19.27], [2.1, 2.97, 21.38], [-6.31, 5.94, 21.38], [-0.19, 11.7, 23.51], [0.07, 3.0, 23.48], [1.94, 2.81, 25.57], [-6.43, 5.94, 25.43], [-7.42, 5.6, 28.22], [-0.15, 2.89, 27.79], [0.0, 6.12, 6.9], [0.0, 8.83, 6.6], [2.11, 8.98, 8.49], [2.1, 5.88, 8.73], [0.0, 6.14, 11.02], [-0.0, 8.86, 10.93], [2.1, 8.92, 12.97], [2.1, 5.94, 12.97], [0.0, 5.94, 15.07], [0.0, 8.92, 15.07], [2.1, 8.92, 17.17], [2.1, 5.94, 17.17], [0.0, 5.94, 19.27], [0.0, 8.92, 19.27], [2.1, 8.92, 21.38], [2.1, 5.94, 21.38], [-0.02, 5.83, 23.31], [-0.05, 8.91, 23.42], [2.08, 8.68, 25.6], [2.06, 5.88, 25.89], [-0.22, 5.56, 27.51], [0.24, 9.03, 27.63], [4.21, 6.12, 6.9], [4.21, 8.83, 6.6], [-2.1, 3.04, 8.49], [6.31, 5.88, 8.73], [4.21, 6.14, 11.02], [4.2, 8.86, 10.93], [-2.1, 2.97, 12.97], [6.31, 5.94, 12.97], [4.2, 5.94, 15.07], [4.2, 8.92, 15.07], [-2.1, 2.97, 17.17], [6.31, 5.94, 17.17], [4.2, 5.94, 19.27], [4.2, 8.92, 19.27], [-2.1, 2.97, 21.38], [6.31, 5.94, 21.38], [4.35, 5.77, 23.54], [-4.14, 2.99, 23.38], [-2.22, 2.83, 25.66], [6.29, 5.95, 25.6], [3.87, 5.57, 28.06], [4.14, 8.92, 27.49], [-3.81, 8.53, 53.84], [-2.01, 4.29, 52.66], [-0.86, 6.33, 52.82], [-2.38, 7.99, 52.03], [-3.87, 3.96, 51.25], [-5.34, 5.81, 50.78], [-3.77, 7.51, 50.09], [3.21, 3.38, 49.47], [-0.96, 5.19, 48.82], [-2.39, 7.01, 48.19], [1.86, 2.86, 47.54], [-5.19, 4.66, 46.9], [-3.75, 6.46, 46.27], [3.19, 2.29, 45.64], [-0.97, 4.08, 45.01], [-2.42, 5.87, 44.38], [1.85, 1.69, 43.76], [-2.39, 9.44, 43.12], [-3.74, 5.29, 42.47], [-5.19, 7.09, 41.83], [-3.75, 8.89, 41.2], [-2.42, 4.72, 40.57], [-0.97, 6.51, 39.94], [-2.42, 8.3, 39.3], [-3.75, 4.12, 38.69], [-5.19, 5.92, 38.05], [-3.74, 7.72, 37.4], [3.22, 3.57, 36.76], [-0.95, 5.37, 36.13], [-2.42, 7.15, 35.5], [1.83, 2.99, 34.87], [-5.26, 4.76, 34.21], [-3.77, 6.55, 33.67], [3.23, 2.42, 32.97], [-0.81, 4.22, 32.26], [-2.31, 6.09, 31.82], [1.88, 1.84, 31.02], [0.5, 3.67, 30.24], [-3.28, 5.31, 29.83], [-5.47, 6.22, 29.52], [1.79, 8.53, 53.84], [3.59, 4.29, 52.66], [4.74, 6.33, 52.82], [3.23, 7.99, 52.03], [1.74, 3.96, 51.25], [0.26, 5.81, 50.78], [1.83, 7.51, 50.09], [0.41, 9.33, 49.47], [4.64, 5.19, 48.82], [3.22, 7.01, 48.19], [-0.94, 8.81, 47.54], [0.41, 4.66, 46.9], [1.85, 6.46, 46.27], [0.39, 8.24, 45.64], [4.63, 4.08, 45.01], [3.18, 5.87, 44.38], [-0.95, 7.64, 43.76], [3.22, 9.44, 43.12], [1.86, 5.29, 42.47], [0.41, 7.09, 41.83], [1.85, 8.89, 41.2], [3.19, 4.72, 40.57], [4.63, 6.51, 39.94], [3.18, 8.3, 39.3], [1.85, 4.12, 38.69], [0.41, 5.92, 38.05], [1.86, 7.72, 37.4], [0.41, 9.52, 36.76], [4.65, 5.37, 36.13], [3.19, 7.15, 35.5], [-0.97, 8.94, 34.87], [0.37, 4.76, 34.25], [1.8, 6.59, 33.68], [0.4, 8.41, 32.97], [4.69, 4.22, 32.28], [3.21, 6.07, 31.82], [-1.01, 7.95, 31.08], [-2.51, 9.7, 30.19], [1.99, 5.53, 29.84], [0.32, 7.09, 29.29], [-1.01, 2.59, 53.84], [0.79, 10.24, 52.66], [-6.47, 6.33, 52.82], [0.42, 2.05, 52.03], [-1.07, 9.9, 51.25], [5.87, 5.81, 50.78], [-0.97, 1.57, 50.09], [-2.39, 3.38, 49.47], [-6.57, 5.19, 48.82], [0.41, 1.07, 48.19], [-3.74, 2.86, 47.54], [6.02, 4.66, 46.9], [7.46, 6.46, 46.27], [-2.42, 2.29, 45.64], [1.83, 10.02, 45.01], [-8.03, 5.87, 44.38], [4.65, 7.64, 43.76], [0.41, 3.5, 43.12], [7.47, 5.29, 42.47], [6.02, 7.09, 41.83], [-0.95, 2.95, 41.2], [0.39, 10.66, 40.57], [-6.58, 6.51, 39.94], [0.38, 2.35, 39.3], [-0.95, 10.06, 38.69], [6.02, 5.92, 38.05], [-0.94, 1.77, 37.4], [-2.39, 3.57, 36.76], [-6.56, 5.37, 36.13], [0.39, 1.2, 35.5], [-3.78, 2.99, 34.87], [5.96, 4.75, 34.22], [7.39, 6.59, 33.68], [-2.34, 2.51, 32.99], [1.72, 10.29, 32.32], [0.21, 0.22, 31.67], [4.58, 7.92, 31.16], [-4.98, 4.03, 30.8], [7.26, 5.71, 29.72], [5.44, 7.15, 29.02]], "largest_force_eV_per_A": 0.025}, "run_times": ["structure search with the learned potential PET-MAD and D3 (208 atoms): 501 s on 16 vCPUs (AMD EPYC).", "r²SCAN+rVV10 potentials and edges of a bulk crystal in our DFT code, 2 runs (2 to 8 atoms): 3 to 7 s each on 16 vCPUs (AMD EPYC).", "HSE06 band edges of a bulk crystal in our DFT code, 2 runs (2 to 8 atoms): 5 to 14 s each on 16 vCPUs (AMD EPYC).", "r²SCAN+rVV10 relaxation of a slab in our DFT code, 5 runs (88 to 208 atoms): 95 to 1,189 s each on 16 vCPUs (AMD EPYC, Intel Xeon).", "r²SCAN+rVV10 single point of a slab in our DFT code, 5 runs (88 to 208 atoms): 39 to 408 s each on 16 vCPUs (AMD EPYC, Intel Xeon)."]}